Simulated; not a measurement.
{"film": "amorphous InGaZnO₄ of low density (5.53 g/cm³)", "defect": "one added F", "series": "Added F atoms in amorphous InGaZnO₄ of low density (5.53 g/cm³), from site to site", "method": "Plane-wave PAW DFT in our DFT code, at the one k-point (¼, ¼, ¼) and at the film's own fixed lattice. r²SCAN found the structures, with the middle of a smooth cutoff at 330 eV in the searches and then at 540 eV. HSE06, DD-PBE0 and HISS are single points at those structures, at 510 eV. DD-PBE0 has 1/ε∞ = 0.292 of exact exchange, by the film's calculated ε∞, and HISS is a double range-separated hybrid. An even number of electrons was relaxed without spin, and then tested for a lower magnetic state in r²SCAN, but not in the hybrids. \"HSE06, relaxed\" is no single point, but has each structure converged again in HSE06. At each charge DFT relaxed starting structures about the site. Where a first round of those gave a form of the wanted sort, with an even number of electrons, a learned potential proposed more. The lowest form of that sort was taken, which needn't be the lowest in the cell. Where hops were searched, it then settled, step by step, into any lower minimum that it reaches with its charge kept, either over less than 0.2 eV or, if that minimum is no hop away, by a way no higher than its lowest hop. The film wasn't annealed about it. Only the ion F⁻ was searched, between the film's atoms or in the place of an O that it pushes out. The first starts lay within about 3.5 Å of the chosen O, and were followed wherever they relaxed to. A hop moves the defect by over 1.5 Å, or changes which anions are bonded to each other. It keeps its charge all the way, and in r²SCAN has a barrier back of at least 0.15 eV. Ways on which the charge leaves for a band weren't aimed at, and don't count. A move of under 2.5 Å counts only if the ion both loses a metal and gains one. Changing places with an O was hardly searched. A hop may only cross the void that it's in, and leaving that can take several times as much, so the lowest doesn't show how mobile it is. A hop's barrier is r²SCAN's highest saddle over the start, with no zero-point energy or correction for images. Where it has several, those within 0.1 eV of that one were tested too, and some lower ones, as where its prefactor is large. Its rate adds the waiting time over any of them that lengthens the wait by a quarter or more in some method. An untested one may still be the slowest. A rate is along that one way, and counts no time in any minimum but the start. A hop's end may fall further. A single hop may be undone, so these aren't the activation energies of diffusion. Climbing-image nudged elastic bands (NEBs) ran towards the likeliest neighbouring minima. A saddle was sought at each hump, and any that converged was relaxed down both sides, until saddles, or NEBs with no hump, joined the two ends, or a few rounds had run. The lowest hops found are given, with each sort of end in turn. Rates are from harmonic transition-state theory with quantum modes and no thermal expansion, times Skodje and Truhlar's tunnelling factor for a parabolic barrier. A prefactor is one saddle's rate divided by exp(−barrier/kT), so it includes the zero-point energy, which the barrier leaves out. Every method's rate has r²SCAN's prefactor, in which any other mode within 15 cm⁻¹ of zero counts as 15. The modes are the whole cell's, at the lower cutoff. Structures and charges are r²SCAN's. A way that was still unjoined after a few rounds of NEBs was dropped, unless those put it under every joined hop, in which case more were run. In, Ga and Zn count as bonded to O, F or N within 2.65, 2.35 and 2.5 Å, and to Cl within 0.35 more. Two anions are bonded within 2.1 Å, or 2.3 with Cl. A metal's count of O leaves out an added O₂. Its bond to O is broken or made if it passes that length by 0.15 Å on both sides.", "film's_making": "The film is modelled by 8 cubic, periodic and stoichiometric cells of 168 atoms, with no surface and no hydrogen of their own. A learned potential cooled each from a melt, at 10 K/ps from 1,900 to 700 K, in a swollen box that it then released, which left it less dense, with wider voids. r²SCAN relaxed the cells to zero pressure, though a cube keeps a shear stress of about 1 GPa, and aged them: it put a vacancy (neutral, and +2) or a proton at each O, or a hydride beside each metal atom, relaxed, undid that and relaxed again, and kept any form that was over 0.04 eV lower with no O–O or metal–metal bond. A wider search can still find lower ones. A sputtered or ALD film isn't made so, and its structure may differ.", "known_errors": "At 14 sites of seven such defects in two compositions, r²SCAN's search was repeated with about twice the starts and paths. Two, of F and Cl in an O's place, found lower starts and hadn't ended. Of the others' 14 lowest barriers, eight stayed within 0.05 eV, and six fell, by 3 to 23%, so a lower hop is often missed. Converged again in cells four times as large, in r²SCAN at the lower cutoff, 13 barriers moved by 0.06 eV (root mean square; 4% of their mean), and one of them by about 20%. Another, which moves 26 atoms, didn't converge there. At the same structures, 94 r²SCAN barriers, none of them O₂'s, differed in VASP by 0.05 eV (root mean square; 4% of their mean), and the oxide ion's by 9%. Against the RPA at the same structures, 131 barriers of F, Cl, N₂ and the oxide ion differed by 8% in r²SCAN, 4% in HSE06, 5% in DD-PBE0 and 14% in HISS (root mean squares, over their mean of 1.3 eV). These defects' prefactors weren't tested, and nor was the harmonic approximation.", "lab_check": "We know of no measured barrier or rate that is surely this defect's, so these values are unchecked.", "cell": {"atoms": "In24 Ga24 Zn24 O96", "side_Å": 13.09, "film's_density_g/cm³": 5.53}, "site": "cell 5, site 152, an O that was chosen at random, apart from its cell's others, though its defect then led to a lower form of the cell", "charges": [{"charge": "−1", "start": {"it_is": "a fluoride ion", "its_anions": [{"atom": "F", "its_metals_(and_how_many_O_each_has)": "Zn at 1.98 Å (3 O), Zn at 2.04 Å (3 O), In at 2.44 Å (5 O)", "Bader_charge_e": -0.8}]}, "search": "21 relaxations at neighbouring places, 27 NEBs and 29 saddles, some of which may be the same", "hops": [{"hop": "F moves to another place", "its_move_Å": 3.42, "its_metals": {"kept": "none", "lost": "InZn2", "gained": "InGa"}, "saddles_on_the_way": 1, "film's_change": {"furthest_move": "F by 3.42 Å", "move_over_0.5_Å": "1 F, 3 O and 1 Ga", "bonds_made": "1 Ga–O and 2 Zn–O"}, "saddle": {"its_unstable_mode_moves_most": "F", "its_anions": [{"atom": "F", "its_metals_(and_how_many_O_each_has)": "Ga at 1.94 Å (4 O), Zn at 2.13 Å (4 O)", "Bader_charge_e": -0.8}], "atoms_within_3.5_Å_of_the_moving_F_xyz": "F 0.00 0.00 0.00; Ga 0.46 1.47 1.18; Zn -1.24 0.96 -1.43; O 0.04 0.04 2.41; O 0.13 -0.07 -2.47; O -0.24 2.47 -0.34; Ga 0.93 -1.68 2.39; O -2.31 -0.58 -1.93; O 3.05 0.08 -0.53; In 2.13 -0.79 -2.15; Ga -0.81 -1.72 -2.63; O -2.84 -1.04 1.22; Ga -1.70 -0.89 2.70; Zn -2.69 -1.91 -0.47; O 2.28 1.92 1.47; O 1.05 -2.98 1.07", "imaginary_wavenumber_cm⁻¹": 64}, "end": {"it_is": "a fluoride ion", "its_anions": [{"atom": "F", "its_metals_(and_how_many_O_each_has)": "Ga at 2.02 Å (4 O), In at 2.28 Å (6 O)", "Bader_charge_e": -0.81}]}, "end_over_the_start_eV": {"r²SCAN": 1.07, "HSE06": 1.15, "DD-PBE0": 1.19, "HISS": 1.32, "HSE06, relaxed": 1.16}, "barrier_eV": {"r²SCAN": 1.43, "HSE06": 1.47, "DD-PBE0": 1.5, "HISS": 1.61, "HSE06, relaxed": 1.48}, "barrier's_range_across_methods": {"eV": 0.18, "percent_of_their_mean": 12}, "zero-point_change_eV": -0.03, "rates": {"100 °C": {"prefactor_THz": 7.0, "log10_of_the_rate_per_second": {"r²SCAN": -6.5, "HSE06": -7.1, "DD-PBE0": -7.4, "HISS": -8.9, "HSE06, relaxed": -7.2}, "range_in_decades": 2.5}, "250 °C": {"prefactor_THz": 6.5, "log10_of_the_rate_per_second": {"r²SCAN": -1.0, "HSE06": -1.4, "DD-PBE0": -1.6, "HISS": -2.7, "HSE06, relaxed": -1.5}, "range_in_decades": 1.8}, "400 °C": {"prefactor_THz": 6.2, "log10_of_the_rate_per_second": {"r²SCAN": 2.1, "HSE06": 1.8, "DD-PBE0": 1.6, "HISS": 0.7, "HSE06, relaxed": 1.7}, "range_in_decades": 1.4}}}, {"hop": "F moves to another place", "its_move_Å": 3.29, "its_metals": {"kept": "Zn", "lost": "InZn", "gained": "In"}, "saddles_on_the_way": 4, "film's_change": {"furthest_move": "F by 3.29 Å", "move_over_0.5_Å": "1 F, 4 O and 1 Zn", "bonds_broken": "2 In–O and 2 Zn–O", "bonds_made": "1 In–O and 2 Zn–O"}, "saddle": {"its_unstable_mode_moves_most": "F", "its_anions": [{"atom": "F", "its_metals_(and_how_many_O_each_has)": "Zn at 1.91 Å (3 O), In at 2.20 Å (5 O)", "Bader_charge_e": -0.8}], "atoms_within_3.5_Å_of_the_moving_F_xyz": "F 0.00 0.00 0.00; Zn 1.32 -1.26 0.56; In 0.44 1.83 1.14; O -0.87 2.13 -0.67; O 2.22 0.51 1.21; O 0.19 -2.62 -0.32; Ga -2.39 0.97 -0.84; O -2.57 -0.79 -0.35; O -1.02 1.13 2.39; In 0.78 1.99 -2.05; Zn -1.12 -0.73 2.74; Zn -1.59 -2.43 -1.18; O 2.54 0.88 -1.84; O 0.14 0.57 -3.30; O 2.60 -1.98 -0.72; O 1.66 2.92 -0.22", "imaginary_wavenumber_cm⁻¹": 75}, "end": {"it_is": "a fluoride ion", "its_anions": [{"atom": "F", "its_metals_(and_how_many_O_each_has)": "Zn at 2.03 Å (3 O), In at 2.22 Å (5 O)", "Bader_charge_e": -0.82}]}, "end_over_the_start_eV": {"r²SCAN": 1.27, "HSE06": 1.35, "DD-PBE0": 1.41, "HISS": 1.6, "HSE06, relaxed": 1.35}, "barrier_eV": {"r²SCAN": 1.49, "HSE06": 1.49, "DD-PBE0": 1.54, "HISS": 1.66, "HSE06, relaxed": 1.5}, "barrier's_range_across_methods": {"eV": 0.17, "percent_of_their_mean": 11}, "zero-point_change_eV": -0.05, "rates": {"100 °C": {"prefactor_THz": 200.0, "log10_of_the_rate_per_second": {"r²SCAN": -5.9, "HSE06": -5.8, "DD-PBE0": -6.5, "HISS": -8.1, "HSE06, relaxed": -5.9}, "range_in_decades": 2.3}, "250 °C": {"prefactor_THz": 190.0, "log10_of_the_rate_per_second": {"r²SCAN": -0.1, "HSE06": 0.0, "DD-PBE0": -0.6, "HISS": -1.7, "HSE06, relaxed": -0.2}, "range_in_decades": 1.6}, "400 °C": {"prefactor_THz": 180.0, "log10_of_the_rate_per_second": {"r²SCAN": 3.1, "HSE06": 3.1, "DD-PBE0": 2.7, "HISS": 1.9, "HSE06, relaxed": 3.0}, "range_in_decades": 1.3}}}], "barriers_of_the_other_hops_that_were_found,_in_r²SCAN_at_the_lower_cutoff_eV": [1.79, 1.87, 1.96]}], "note_on_the_runs": "A run of rough relaxations has up to four, with the time of all and the steps of the longest.", "run_times": ["rough r²SCAN relaxations of a search, in our DFT code, 24 runs (169 atoms): 113 to 2,666 s each on 4 vCPUs (AMD EPYC, Intel Xeon).", "rough r²SCAN bands, with their saddles and descents, in our DFT code, 88 runs (169 atoms): 228 to 10,298 s each on 4 vCPUs (AMD EPYC, Intel Xeon).", "r²SCAN saddle search and single point, in our DFT code, 2 runs (169 atoms): 202 to 530 s each on 8 vCPUs (AMD EPYC, Intel Xeon).", "single points in HSE06, DD-PBE0, HISS, with the search for lower states, in our DFT code, 4 runs (169 atoms): 47 to 79 s each on one H100.", "HSE06 saddle search and single point, in our DFT code, 2 runs (169 atoms): 29 to 32 s each on one H100.", "r²SCAN relaxation and single point, in our DFT code, 2 runs (169 atoms): 166 to 167 s each on 8 vCPUs (AMD EPYC).", "HSE06 relaxation and single point, in our DFT code, 2 runs (169 atoms): 24 to 41 s each on one H100.", "the whole cell's rough r²SCAN force constants, by finite differences, in our DFT code, 3 runs (169 atoms): 223 to 247 s each on one H100."]}